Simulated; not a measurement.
{"material": "amorphous As₃₁Se₆₉", "family": "chalcogenide glasses", "design": {"Ge": 0, "As": 31, "Sb": 0, "Si": 0, "Ga": 0, "chalcogens": {"Se": 100}}, "nominal_atomic_percent": {"As": 31, "Se": 69.0}, "method": "One small cell of this glass, which a learned potential quenched from the melt. r²SCAN-D3 in the DFT code relaxed the atoms without spin, in a cell whose volume the potential had set, and HSE06 was run on the result. A gap lies between a cell's highest filled and lowest empty levels at Γ. The gap without tail states leaves about four orbitals per hundred atoms out of each band. The formation energy is from the elements' crystals, with no correction. The quench is many orders of magnitude faster than any real melt's, and the glass has no hydrogen or pores, so a deposited film may be denser or lighter. This composition may crystallise or unmix when it is really melted. In tests r²SCAN-D3 lowered the potential's resting cells by 20 to 75 meV/atom, so the potential's structures are approximate.", "check_against_measurements": "None of these values has been checked against measurements.", "atoms_in_the_cell": {"As": 24, "Se": 54}, "shows_crystalline_order": false, "formation_energy_ev_per_atom": 0.006, "r2scan_gap_ev": 0.126, "r2scan_gap_without_tail_states_ev": 1.597, "hse06_gap_ev": 0.254, "hse06_gap_without_tail_states_ev": 2.092, "relaxation": {"converged": true, "steps": 11, "energy_change_ev": -1.856, "largest_force_left_ev_per_angstrom": 0.044}, "structure_from_the_learned_potential": {"cubic_cell_side_angstrom": 13.354, "positions_angstrom": {"As": [[0.495, 0.298, 6.001], [0.029, 4.434, 7.254], [0.229, 8.072, 7.811], [6.212, 10.119, 3.762], [0.574, 4.791, 11.473], [9.364, 0.226, 12.505], [12.58, 11.855, 12.582], [10.269, 2.598, 1.512], [6.092, 12.659, 1.812], [8.157, 10.437, 7.507], [2.636, 0.112, 12.801], [12.038, 6.25, 2.627], [12.867, 7.881, 13.348], [5.898, 6.832, 11.515], [8.699, 3.13, 6.864], [7.33, 4.631, 0.384], [3.059, 11.298, 3.837], [5.13, 12.514, 8.675], [3.228, 9.966, 8.356], [7.725, 5.85, 8.528], [4.453, 2.373, 1.732], [12.763, 10.616, 4.236], [3.602, 4.859, 12.86], [6.504, 1.68, 9.953]], "Se": [[10.579, 4.047, 5.523], [1.524, 10.103, 5.294], [2.299, 6.468, 11.608], [2.55, 11.047, 13.163], [6.547, 8.615, 7.104], [2.644, 0.768, 1.775], [10.257, 12.612, 10.425], [11.945, 5.822, 12.384], [1.199, 2.381, 4.968], [2.578, 7.667, 8.136], [0.335, 0.625, 12.26], [11.889, 1.127, 7.188], [6.021, 1.197, 0.316], [10.101, 6.33, 5.598], [4.094, 9.785, 10.633], [9.657, 9.192, 8.931], [12.155, 7.213, 4.862], [12.418, 3.011, 2.156], [8.144, 6.33, 12.192], [12.836, 13.027, 3.926], [6.317, 12.772, 10.761], [5.683, 5.244, 9.692], [2.408, 4.555, 7.725], [1.585, 3.627, 0.013], [0.577, 10.936, 1.052], [12.963, 2.533, 8.719], [8.173, 13.153, 2.951], [1.262, 11.171, 9.17], [13.288, 9.376, 9.845], [5.167, 1.708, 3.987], [3.072, 2.789, 6.321], [3.929, 6.21, 1.517], [3.099, 0.396, 9.377], [10.242, 2.487, 12.386], [6.213, 5.966, 2.076], [6.38, 0.962, 7.659], [11.571, 10.7, 6.36], [4.134, 9.394, 2.787], [7.507, 1.844, 3.901], [4.831, 11.591, 5.414], [9.453, 10.224, 5.475], [9.167, 4.734, 1.922], [7.057, 4.825, 6.44], [6.247, 8.92, 10.276], [10.983, 8.123, 1.489], [9.438, 10.437, 10.894], [12.637, 6.102, 8.84], [6.717, 8.0, 4.854], [9.202, 3.994, 9.071], [10.887, 12.589, 0.768], [0.836, 7.009, 1.827], [7.811, 9.485, 1.74], [4.156, 2.324, 10.181], [7.019, 11.067, 0.23]]}}, "structure_relaxed_by_dft": {"cubic_cell_side_angstrom": 13.354, "positions_angstrom": {"As": [[0.549, 0.312, 6.007], [13.298, 4.311, 7.313], [13.333, 8.02, 8.002], [6.049, 10.072, 3.683], [0.506, 4.863, 11.601], [9.508, 0.077, 12.499], [12.774, 11.92, 12.776], [10.406, 2.522, 1.341], [6.293, 12.713, 2.168], [8.071, 10.205, 7.497], [2.768, 0.292, 12.786], [12.049, 6.535, 2.437], [13.209, 8.202, 0.1], [5.803, 6.776, 11.126], [8.835, 2.875, 6.66], [7.533, 4.673, 13.3], [2.852, 11.402, 4.04], [5.07, 12.56, 8.748], [3.049, 9.918, 8.119], [7.934, 5.71, 8.285], [4.554, 2.396, 1.641], [12.465, 10.785, 4.271], [3.55, 4.771, 12.918], [6.35, 1.769, 10.236]], "Se": [[10.69, 3.72, 5.256], [1.155, 10.01, 5.246], [2.376, 6.402, 11.54], [2.628, 11.24, 13.026], [6.336, 8.508, 7.112], [2.851, 0.729, 1.843], [10.531, 12.468, 10.532], [12.101, 6.232, 12.497], [1.381, 2.433, 5.127], [2.365, 7.644, 7.781], [0.439, 0.744, 12.361], [11.86, 0.933, 7.197], [6.385, 1.215, 0.58], [10.097, 6.013, 5.303], [3.902, 9.788, 10.446], [9.639, 9.121, 9.052], [12.168, 7.0, 4.815], [12.475, 3.127, 2.137], [8.1, 6.561, 11.836], [12.761, 13.187, 3.973], [6.182, 12.821, 10.887], [5.714, 5.355, 9.207], [2.18, 4.452, 8.169], [1.437, 3.749, 0.235], [0.872, 11.178, 1.219], [12.836, 2.373, 8.736], [8.19, 13.295, 3.645], [1.004, 10.961, 8.986], [0.023, 9.171, 10.127], [5.224, 2.159, 3.996], [3.12, 2.912, 6.59], [4.238, 6.354, 1.246], [3.019, 0.329, 9.514], [10.497, 2.263, 12.245], [6.356, 5.529, 1.888], [6.313, 1.087, 7.908], [11.299, 10.688, 6.391], [3.899, 9.573, 2.805], [7.538, 2.221, 3.741], [4.564, 11.741, 5.56], [9.323, 9.61, 5.528], [9.415, 4.776, 1.374], [7.23, 4.622, 6.217], [6.128, 9.063, 10.334], [11.165, 8.58, 1.325], [9.467, 10.349, 10.999], [12.489, 5.943, 8.926], [6.703, 8.003, 4.846], [9.251, 3.783, 8.887], [10.934, 12.449, 0.883], [0.952, 7.224, 2.038], [7.372, 9.188, 1.747], [3.966, 2.365, 10.192], [7.119, 11.178, 0.494]]}}, "run_times": ["a learned potential's quench at 0.5 K/ps in LAMMPS, 4 melts to a run, 4 runs (400 atoms): 4,259 to 4,380 s each on 4 vCPUs (Intel Xeon).", "a learned potential's quench of 6 small cells in LAMMPS (78 atoms): 221 s on 4 vCPUs (AMD EPYC).", "r²SCAN-D3 relaxation, 6 runs (77 to 83 atoms): 94 to 315 s each on 16 vCPUs (AMD EPYC, Intel Xeon).", "r²SCAN-D3 single point, 6 runs (77 to 83 atoms): 9 to 19 s each on 16 vCPUs (AMD EPYC, Intel Xeon).", "HSE06 single point, 6 runs (77 to 83 atoms): 28 to 68 s each on 16 vCPUs (AMD EPYC, Intel Xeon)."]}